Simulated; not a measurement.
{"title": "Ordered monolayers of R–SH (R = 1H,1H,2H,2H-perfluorodecyl) on bare Cu₂O(111)", "method": "Plane-wave PAW DFT in VASP 6.6.1, at 0 K with no vibrations. rev-vdW-DF2 relaxed the structures, and r²SCAN+rVV10, optB88-vdW and BEEF-vdW are single points on those. The three vdW-DFs use VASP's recommended PAW datasets at 500 eV, and r²SCAN+rVV10 harder ones at 600 eV. The single points have real-space projectors, a dipole correction and on a metal a finer mesh of k-points than the relaxations. Smearing is Gaussian, of 0.15 eV on a metal and otherwise 0.03, and energies are extrapolated to none. At each density, rigid molecules with extended chains were packed from random starts, the learned potential PET-MAD-S with D3 relaxed and varied the best of those, and DFT relaxed the lowest few. The free molecule is the lowest of up to four conformers, with its chain extended. A second search on the potential began from the lowest arrangements of the heads and their protons that it had found with ethyl tails.", "known_errors": "This kind of calculation missed our marks against measured monolayers, each of which was compared at its measured density, or else at the one with the lowest energy per molecule. For 33 layers the change of work function was off by 0.5 to 0.6 eV (69 to 87%, by the functional), mostly too negative, which is about as poor as guessing one value. Only 8 of those were measured from a clean face, and there rev-vdW-DF2 was off by 0.4 eV (56%). The tilts of 22 were off by 23° (109%), mostly too large. The thicknesses of 13 were off by 18%, and the densities of 18 by 19%, both mostly too small. The energies are unchecked. A second, harder search of 55 random layers found a packing over 0.1 eV lower for 3 of them, by up to 0.3 eV (16%). It moved their changes of work function, which depend strongly on the packing, by about 0.14 eV (12%) on average, and by up to 1.6 eV. Finer k-points moved 16 layers' energies by at most 0.02 eV (0.3% on average). The layer is a perfect crystal with at most three molecules in its cell, on a flat face. So small a cell can space the heads unevenly, which overstates a layer's crowding. A real layer has disordered chains, domains and pinholes, and may rebuild the face, as thiolates do on Cu, Ag and Au by binding adatoms. The search started from the stated form of the head, with acidic protons free to move, so another form may be lower. No barrier to forming the layer, or to its falling apart, was calculated. The energies leave out the entropy that a gas loses on binding, and any solvent, so they don't by themselves say which density forms. ", "face": {"name": "bare Cu₂O(111)", "made": "The slab was cut from the bulk crystal, with 4 trilayers, of which the lowest 2 are held. Its back is bare and relaxed. It keeps the lattice constants of r²SCAN+rVV10, and was relaxed again in each layer's own cell.", "reference": "In some cells the clean face takes another form, which in rev-vdW-DF2 lowers its energy by 0.13 eV per nm², and changes its work function by -0.13 eV. The energies and changes of work function all count from that form, whose gain per area and vacuum level are from runs in one such cell.", "caveat": "This is the stoichiometric face, whose singly bonded Cu have sunk sideways, 1.6 Å from their sites, and move easily. A face without them may be more stable, and wasn't tried."}, "molecule": {"formula": "C₁₀H₅F₁₇S", "smiles": "SCCC(F)(F)C(F)(F)C(F)(F)C(F)(F)C(F)(F)C(F)(F)C(F)(F)C(F)(F)F", "R": "1H,1H,2H,2H-perfluorodecyl"}, "equation": "R–SH → RS* + H*", "notation": "* marks what is on the face, and a negative energy is downhill from the clean face and the gas. The H* is on one of the face's anions. A tilt is from the face's normal, and the thickness runs from the clean face's highest atom to each molecule's highest, both other than H, and is averaged over the cell's molecules. The change of work function is that of the vacuum level over the face, against that under the slab. It leaves out band bending.", "layers": [{"molecules_per_nm²": 3.23, "area_per_molecule_Å²": 31.0, "molecules_in_the_cell": 1, "k_points": "3×3", "energy_of_the_equation_per_molecule_eV": {"rev-vdW-DF2": -2.37, "r²SCAN+rVV10": -2.77, "optB88-vdW": -2.91, "BEEF-vdW": -2.35}, "energy_per_area_in_rev-vdW-DF2_eV_per_nm²": -7.7, "change_of_work_function_eV": {"rev-vdW-DF2": -0.43, "r²SCAN+rVV10": -0.41, "optB88-vdW": -0.43, "BEEF-vdW": -0.31}, "tilt_of_each_tail_degrees": [39], "thickness_Å": 12.4, "gauche_bonds_within_the_cell's_tails": 0, "each_molecule's_bonds_to_the_face_Å": ["S–Cu 2.17, S–Cu 2.20"], "packings_relaxed_with_the_potential": 187, "DFT's_other_packings_above_it_eV_per_molecule": [0.04, 0.07], "notes_on_the_results": {"doubts": ["One of the face's Cu has moved by 1.8 Å under the layer, and the values include that change of the face."]}}, {"molecules_per_nm²": 2.15, "area_per_molecule_Å²": 46.5, "molecules_in_the_cell": 2, "k_points": "2×2", "energy_of_the_equation_per_molecule_eV": {"rev-vdW-DF2": -2.59, "r²SCAN+rVV10": -3.02, "optB88-vdW": -3.0, "BEEF-vdW": -2.32}, "energy_per_area_in_rev-vdW-DF2_eV_per_nm²": -5.6, "change_of_work_function_eV": {"rev-vdW-DF2": -0.6, "r²SCAN+rVV10": -0.59, "optB88-vdW": -0.6, "BEEF-vdW": -0.52}, "tilt_of_each_tail_degrees": [61, 55], "thickness_Å": 9.1, "gauche_bonds_within_the_cell's_tails": 0, "each_molecule's_bonds_to_the_face_Å": ["S–Cu 2.17, S–Cu 2.32, S–Cu 2.41", "S–Cu 2.14, S–Cu 2.18"], "packings_relaxed_with_the_potential": 406, "DFT's_other_packings_above_it_eV_per_molecule": [0.05, 0.43], "notes_on_the_results": {"doubts": ["Protons have made water of 1 of the face's own O in each cell, which stays in the layer.", "One of the face's O has moved by 2.9 Å under the layer, and the values include that change of the face."]}}, {"molecules_per_nm²": 1.61, "area_per_molecule_Å²": 62.0, "molecules_in_the_cell": 1, "k_points": "2×3", "energy_of_the_equation_per_molecule_eV": {"rev-vdW-DF2": -2.47, "r²SCAN+rVV10": -2.86, "optB88-vdW": -2.93, "BEEF-vdW": -2.35}, "energy_per_area_in_rev-vdW-DF2_eV_per_nm²": -4.0, "change_of_work_function_eV": {"rev-vdW-DF2": -0.33, "r²SCAN+rVV10": -0.32, "optB88-vdW": -0.33, "BEEF-vdW": -0.26}, "tilt_of_each_tail_degrees": [71], "thickness_Å": 7.3, "gauche_bonds_within_the_cell's_tails": 0, "each_molecule's_bonds_to_the_face_Å": ["S–Cu 2.16, S–Cu 2.19"], "packings_relaxed_with_the_potential": 216, "DFT's_other_packings_above_it_eV_per_molecule": [0.02, 0.16], "notes_on_the_results": {"doubts": ["One of the face's Cu has moved by 1.4 Å under the layer, and the values include that change of the face."]}}], "between_the_densities": {"molecules_per_nm²_with_the_lowest_energy_per_molecule": {"rev-vdW-DF2": 2.15, "r²SCAN+rVV10": 2.15, "optB88-vdW": 2.15, "BEEF-vdW": 3.23}, "one_density_is_within_0.05_eV_of_the_lowest_in_every_method": true, "energy_of_each_added_molecule_eV": {"from 1.61 to 2.15 per nm²": {"rev-vdW-DF2": -2.9, "r²SCAN+rVV10": -3.5, "optB88-vdW": -3.2, "BEEF-vdW": -2.2}, "from 2.15 to 3.23 per nm²": {"rev-vdW-DF2": -1.9, "r²SCAN+rVV10": -2.3, "optB88-vdW": -2.7, "BEEF-vdW": -2.4}}, "note": "An added molecule's energy is a small difference between two layers, which magnifies their errors several times."}, "structure_of_one_layer": {"molecules_per_nm²": 3.23, "cell_Å": [[2.991, -5.181, 0.0], [2.991, 5.181, 0.0], [0.0, 0.0, 42.0]], "atoms_Å": ["O 3.50 1.74 1.00 held", "Cu 0.98 -0.50 2.22 held", "Cu 2.12 2.66 1.72 held", "Cu 1.95 -2.58 1.63 held", "Cu 3.38 0.08 1.69 held", "O 3.50 -1.71 2.11 held", "O 2.84 -4.79 3.47 held", "Cu 3.04 -1.50 3.91 held", "Cu 4.33 1.22 4.16 held", "Cu 1.33 1.23 4.21 held", "Cu 2.77 3.87 4.25 held", "O 2.84 2.11 4.84 held", "O 2.76 -1.31 5.77", "Cu 2.69 2.05 6.70", "Cu 1.25 -0.46 6.45", "Cu 4.27 -0.46 6.46", "Cu 2.74 -3.01 6.52", "O 5.76 0.42 7.16", "O 2.49 2.07 8.54", "Cu 2.70 5.49 9.04", "Cu 3.98 -2.08 8.90", "Cu 4.00 3.19 8.78", "Cu 3.45 1.00 9.81", "O 2.50 -1.07 9.53", "S 5.03 0.16 11.09", "C 5.83 1.52 12.03", "C 4.90 2.05 13.13", "C 5.44 3.34 13.71", "F 5.28 4.37 12.79", "F 6.79 3.25 13.96", "C 4.73 3.77 15.03", "F 4.84 2.72 15.90", "F 3.41 3.97 14.74", "C 5.28 5.06 15.74", "F 6.61 4.90 15.99", "F 5.12 6.11 14.88", "C 4.56 5.41 17.10", "F 4.71 4.34 17.95", "F 3.24 5.59 16.85", "C 5.12 6.68 17.83", "F 6.45 6.50 18.06", "F 4.96 7.76 17.00", "C 4.42 7.01 19.20", "F 3.09 7.20 18.98", "F 4.59 5.94 20.04", "C 4.99 8.28 19.93", "F 4.80 9.37 19.13", "F 6.32 8.11 20.16", "C 4.33 8.60 21.32", "F 4.58 7.62 22.21", "F 4.86 9.75 21.77", "F 2.99 8.75 21.20", "H 6.12 2.32 11.33", "H 6.75 1.11 12.47", "H 4.79 1.30 13.93", "H 3.89 2.26 12.73", "H 2.39 -1.18 10.50"]}, "run_times": ["rev-vdW-DF2 relaxation of a molecule in VASP, with the learned potential PET-MAD-S choosing the steps, 2 runs (33 atoms): 560 to 885 s each on 32 vCPUs (AMD EPYC).", "single points of a molecule in VASP, in rev-vdW-DF2, optB88-vdW, BEEF-vdW (33 atoms): 979 s on 32 vCPUs (AMD EPYC).", "single points of a molecule in VASP, in r²SCAN+rVV10 (33 atoms): 434 s on 32 vCPUs (AMD EPYC).", "search over packings with the learned potential PET-MAD-S and D3, 14 runs (33 to 81 atoms): 146 to 662 s each on 16 vCPUs (AMD EPYC, Intel Xeon).", "rev-vdW-DF2 relaxation in VASP, with the learned potential PET-MAD-S choosing the steps, 11 runs (57 to 138 atoms): 681 to 29,315 s each on 32 vCPUs (AMD EPYC, Intel Xeon).", "rev-vdW-DF2 relaxation in VASP, with the learned potential PET-MAD-S choosing the steps, 4 runs (24 to 48 atoms): 1,128 to 8,611 s each on 16 vCPUs (AMD EPYC, Intel Xeon).", "single points in VASP, in rev-vdW-DF2, optB88-vdW, BEEF-vdW, 4 runs (57 to 138 atoms): 549 to 4,690 s each on 32 vCPUs (AMD EPYC).", "single points in VASP, in r²SCAN+rVV10, 6 runs (24 to 138 atoms): 332 to 2,653 s each on 32 vCPUs (AMD EPYC).", "single points in VASP, in rev-vdW-DF2, with spin, 3 runs (57 to 138 atoms): 655 to 1,789 s each on 32 vCPUs (AMD EPYC).", "single points in VASP, in rev-vdW-DF2, optB88-vdW, BEEF-vdW, 2 runs (24 to 48 atoms): 1,032 to 3,144 s each on 16 vCPUs (AMD EPYC, Intel Xeon).", "search over packings with the learned potential PET-MAD-S and D3, 7 runs (90 to 138 atoms): 414 to 1,380 s each on 32 vCPUs (AMD EPYC, Intel Xeon)."]}